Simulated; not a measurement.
{"reaction": "MoBr4 + AlH3 → MoHBr3 + AlH2Br", "what": "Exchange of ligands in the gas: Br on Mo changes places with H on the Al of AlH3.", "about": "One reaction of two uncharged molecules in the gas. The first is a precursor for atomic layer or chemical vapour deposition, a fragment of one or the product of its earlier exchanges, and the other a co-reactant, etchant, by-product or radical that it may meet. Such reactions run where doses overlap, and are only analogues of those on a surface. The reaction was listed by rule, so the same pair may react faster in another way, and its molecules may never have been made. Each is taken as a monomer, though some, such as BH3 and many of Al's, dimerise. Formulas show which atoms are joined, and no multiple bonds.", "method": {"program": "PySCF 2.15.1, in Gaussian basis sets with density fitting. Elements beyond Kr have scalar-relativistic core potentials, and lighter ones no relativity.", "search": "The learned potential OrbMol-v2 searched each molecule's shapes, conformers and spins. It sought the path from random guesses with the bonds half made, and by drawing the free molecules together, and followed each saddle down on both sides. Isomers of one complex are taken to interconvert freely.", "structures": "The lowest few forms of each molecule and the lowest path's saddles were relaxed in ωB97X-D3(BJ), in def2-TZVP with def2-SVP on C and H. So were that path's intermediates, and the reactants' complex and the deepest one where the potential binds them by over 34 kJ/mol, in one whole spin. That functional also gave the harmonic vibrations (by finite differences), the dipoles, the Mayer bond orders and the Hirshfeld charges, whose free atoms are spherical, spin-restricted Hartree–Fock ones.", "energies": "Single points on those structures in def2-TZVPD, with no counterpoise correction. ωB97M-V is the main method, and each molecule has the spin that is lowest in it. Open shells are unrestricted, and so is a singlet saddle, pair's complex or molecule with a partly filled d shell, where ωB97X-D3(BJ) finds that lower. Those states were tested for stability only in that functional, from which the others start. The d⁰ molecules of Cr, Ru and Os were tested too, unless a doubt says otherwise, but are taken as open shells only where all four functionals prefer that by 8 kJ/mol or more, since exact exchange favours it. Other singlet molecules are restricted and untested. r²SCAN has no exact exchange, and usually puts barriers too low. Spin–orbit coupling is left out, but for the levels of free O, OH and halogen atoms, which are from separate first-order PBE0 runs in our DFT code.", "CCSD(T)": "On restricted Hartree–Fock orbitals with a frozen core, in def2-TZVPP, plus MP2's change on going to def2-QZVPP. It isn't extrapolated to a complete basis. Transition metals' outer s and p shells, and the d shells of Ga to Br and In to I, are correlated in these valence bases with no counterpoise correction, which overbinds their saddles and complexes (by up to 26 kJ/mol, or 39%, in a few tests in MP2).", "thermal_terms": "Ideal gases at 1 bar, of rigid rotors with unscaled harmonic vibrations, each in one conformer. The entropy of modes under about 100 cm⁻¹ is damped by Grimme's formula. All the methods share these terms.", "rates": "Transition-state theory from the free reactants over each saddle, with Eckart's tunnelling. That is in series with their meeting, as hard spheres 5 Å across, and with the products' parting, by detailed balance with such a meeting (or for a single product, with its falling apart at kT/h). They're forward rates, in the limit of high pressure, with any complex in a steady state. An error of 10 kJ/mol changes one eightfold at 300 °C. The shared entropies' error can be tenfold too, and isn't in the spread."}, "known_errors": ["Against measurements on small molecules, ωB97M-V missed three of our five marks. Its reaction enthalpies are off by 7 kJ/mol on average (8%) in 27 cases with no transition metal, which passed, and by 20 (24%) in 14 with one, which missed. Its 16 rates of abstraction are off threefold on average, which passed. Its 12 other rates are off twentyfold, and their changes between like cases by 106%, which missed. The worst are its only two of transition metals: Ti(NMe2)4 with NH3 is ten million times too slow, for no known reason, and Fe(CO)4 with H2, which changes spin, 20,000 times too fast. Its 20 activation energies are off by 7 kJ/mol (42%), which missed. In that order CCSD(T), which lacks that Ti case, is off by 6%, 16%, elevenfold, eightfold and 21%. Four more cases have no calculated rate. Nearly all the rates are of silanes and germanes, and none is of Mo, W, Ru, Rh or Ir, nor of an exchange between centres, a silylation, an addition to an oxo or a transfer of O.", "In 47 random cases with a rate, most of them small, a separate search from other random starts gave one over ten times higher in 1 (2%), by 300,000 times, and over ten times lower in 2.", "DFT refines only the potential's lowest saddle for a stage, unless that fails. "], "molecules": {"MoBr4": {"spin": "triplet", "other_spins_over_it_kJ_mol": {"singlet, as one determinant that mixes spins (⟨S²⟩ is 1.00 in ωB97M-V), so the pure spin's gap can be twice this": {"ωB97M-V": 33.7, "PW6B95-D3(BJ)": 31.6, "PBE0-D3(BJ)": 34.6, "r²SCAN-D4": 41.5}}, "reacting_bonds": ["Mo–Br 2.36 Å, order 1.17"], "charges_e": ["Mo +0.49"], "dipole_D": 0.0, "symmetry_number": 12}, "AlH3": {"spin": "singlet", "reacting_bonds": ["Al–H 1.59 Å, order 0.95"], "charges_e": ["Al +0.49"], "dipole_D": 0.0, "symmetry_number": 6}, "MoHBr3": {"spin": "triplet", "other_spins_over_it_kJ_mol": {"singlet, as one determinant that mixes spins (⟨S²⟩ is 1.00 in ωB97M-V), so the pure spin's gap can be twice this": {"ωB97M-V": 38.4, "PW6B95-D3(BJ)": 34.5, "PBE0-D3(BJ)": 37.4, "r²SCAN-D4": 42.3}}, "reacting_bonds": ["Mo–H 1.65 Å, order 0.97"], "charges_e": ["Mo +0.47"], "dipole_D": 0.32, "symmetry_number": 3}, "AlH2Br": {"spin": "singlet", "reacting_bonds": ["Al–Br 2.25 Å, order 1.18"], "charges_e": ["Al +0.49"], "dipole_D": 1.27, "symmetry_number": 2}}, "reaction_enthalpy_at_298_K_kJ_mol": {"ωB97M-V": -51.5, "PW6B95-D3(BJ)": -37.5, "PBE0-D3(BJ)": -41.3, "r²SCAN-D4": -39.5, "CCSD(T)": -45.5, "range": "14.0 kJ/mol, 33% of their mean size", "signs": "agree"}, "of_which_zero_point_kJ_mol": 4.0, "reaction_entropy_at_298_K_J_mol_K": 33.4, "ωB97M-V_reaction_free_energy_at_1_bar_kJ_mol": {"100 °C": -64.6, "200 °C": -68.8, "300 °C": -73.2, "400 °C": -77.7}, "paths": [{"whole_spin": "triplet", "tries": 64, "path": "The lowest found. A lower one may exist.", "stages": [{"saddle_between": "an intermediate with both the old and the new bonds and the products' complex, by descents in DFT", "imaginary_mode_cm-1": "34i", "enthalpy_over_the_free_reactants_at_298_K_kJ_mol": {"ωB97M-V": -65.4, "PW6B95-D3(BJ)": -68.6, "PBE0-D3(BJ)": -68.5, "r²SCAN-D4": -53.4, "range": "15.2 kJ/mol, 24% of their mean size", "signs": "agree"}, "of_which_zero_point_kJ_mol": 12.4, "entropy_at_298_K_J_mol_K": -145.3, "parting": ["Mo–Br 2.52 Å, order 0.81", "Al–H 2.08 Å, order 0.16"], "forming": ["Mo–H 1.69 Å, order 0.74", "Al–Br 2.48 Å, order 0.56"], "other_bonds_between_the_two": ["Mo–Al 2.99 Å, order 0.21", "Br–Al 2.50 Å, order 0.54"], "charge_on_the_first_reactants_atoms_e": 0.1, "spin_on_them": 1.97, "structure_Å": "Mo 0.00 0.00 0.00; Br -1.11 -1.59 1.36; Br -0.90 2.12 -1.02; Br 1.96 1.21 0.81; Br 1.18 -0.90 -1.99; Al -0.72 0.46 -2.86; H -2.04 -0.35 -3.17; H -1.24 -0.45 -1.06; H 0.04 1.31 -3.94"}], "lowest_complexes_found": [{"what": "the products' complex", "enthalpy_over_the_free_reactants_at_298_K_kJ_mol": {"ωB97M-V": -160.3, "PW6B95-D3(BJ)": -152.7, "PBE0-D3(BJ)": -159.5, "r²SCAN-D4": -148.9, "range": "11.4 kJ/mol, 7% of their mean size", "signs": "agree"}, "entropy_at_298_K_J_mol_K": -129.7, "parting": ["Mo–Br 4.11 Å, order 0.02", "Al–H 3.35 Å, order 0.00"], "forming": ["Mo–H 1.65 Å, order 0.98", "Al–Br 2.25 Å, order 1.18"], "other_bonds_between_the_two": ["Mo–Al 2.89 Å, order 0.29", "Mo–H 1.80 Å, order 0.46", "Br–Al 2.41 Å, order 0.64"], "charge_on_the_first_reactants_atoms_e": -0.03, "spin_on_them": 1.94}]}], "rates": {"°C": [100, 200, 300, 400], "log10_rate_constant_cm3_per_molecule_and_s": {"ωB97M-V": [-9.4, -9.3, -9.3, -9.3], "PW6B95-D3(BJ)": [-9.4, -9.3, -9.3, -9.3], "PBE0-D3(BJ)": [-9.4, -9.3, -9.3, -9.3], "r²SCAN-D4": [-9.4, -9.3, -9.4, -9.6], "range": [0.0, 0.0, 0.1, 0.3]}, "ωB97M-V_log10_chance_per_collision": [0.0, 0.0, 0.0, -0.1], "ωB97M-V_limited_at_300_°C_by": "the reactants' meeting, so this is only a ceiling, and the need to line up can make the real rate far lower", "ωB97M-V_tunnelling_factor_at_the_highest_saddle": [1.0, 1.0, 1.0, 1.0]}, "doubts": ["Some of these results are doubtful; see the notes after them."], "notes_on_the_results": {"doubts": ["In DFT the triplet path stops at an intermediate, and the rest of the way wasn't followed, so a higher saddle may have been missed.", "Its highest saddle lies below the free reactants in electronic energy, where transition-state theory overstates the rate."]}, "run_times": ["search over shapes, conformers and spins, with the learned potential OrbMol-v2, 4 runs (4 to 5 atoms): 13 to 17 s each on 4 vCPUs (AMD EPYC, Intel Xeon).", "ωB97X-D3(BJ) relaxations and vibrations, and single points in four functionals, in PySCF, 2 runs (5 atoms): 2,593 to 6,673 s each on 16 vCPUs (AMD EPYC, Intel Xeon).", "ωB97X-D3(BJ) relaxations and vibrations, and single points in four functionals, in PySCF, 2 runs (4 atoms): 15 to 61 s each on 4 vCPUs (AMD EPYC).", "search for a reaction's path, with the learned potential OrbMol-v2 (9 atoms): 133 s on 16 vCPUs (AMD EPYC).", "ωB97X-D3(BJ) single points along a path, and a saddle search from its top, in PySCF (9 atoms): 12,014 s on 8 vCPUs (AMD EPYC).", "ωB97X-D3(BJ) relaxation of a complex, its vibrations, and single points in four functionals, in PySCF (9 atoms): 3,458 s on 8 vCPUs (AMD EPYC).", "CCSD(T) in a triple-zeta basis, and MP2 in that and a quadruple-zeta one, in PySCF (5 atoms): 3,244 s on 32 vCPUs (Intel Xeon).", "CCSD(T) in a triple-zeta basis, and MP2 in that and a quadruple-zeta one, in PySCF, 2 runs (4 atoms): 7 to 25 s each on 4 vCPUs (AMD EPYC).", "CCSD(T) in a triple-zeta basis, and MP2 in that and a quadruple-zeta one, in PySCF (5 atoms): 2,844 s on 16 vCPUs (Intel Xeon)."]}